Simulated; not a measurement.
{"formula": "La3NbO4S3", "space_group": "Pna2_1", "property": "orbital make-up of the electronic states", "method": {"name": "r²SCAN, with Löwdin's projections of the states", "program": "our DFT code", "known_error": "In our tests on 61 crystals, our DFT code and VASP agreed within 0.05 eV on a centre and 1 point on a share nine times in ten, but another choice of orbitals often changes a share by 10 to 60% of itself, and typically moves a centre by 0.1 eV, or by 0.3 for an early metal's d and 0.7 for a metal's p."}, "notes": ["Our DFT code projects the states on free atoms' orbitals, made orthogonal by Löwdin's method, and our own script averages over energy, so counts and shares are approximate.", "A shell's centre is the mean energy of the middle 80% of its filled states, over all its element's atoms, and its marks are the means around their 10% and 90% points. Its count includes its share of the bonds, so a formally empty shell has one too.", "What a shell has below the lowest energy that is counted, as in the 2s bands of N, O and F, is left out, so its count can be short.", "Energies are from the valence-band top, and states are counted down to −12 eV. A shell may have gaps between its marks, so its centre is a mean and needn't be a level. Weight in a distant band can pull a mark far out, and the centre too.", "The shares of the highest filled and the lowest empty state are means over any states that are degenerate with them. Those within 0.3 eV can differ, since a flatter band nearby can outweigh that state.", "The rest of the states lies in shells that aren't named, such as most elements' outer s, or in no orbital, as between the atoms. Most metals' empty p shells aren't projected on, so their neighbours' counts and shares take in part of that weight.", "The d shell of La is wide enough to take in part of the neighbours' states, so its weight in the filled states can be too high.", "The f shell of La is empty in the free atom, so its count is mixed in from other states, and its weight in the filled states depends much on the projection.", "r²SCAN puts the empty f levels of La too low, so their share of the lowest empty states can be too high.", "The remaining notes are on the crystal's structure and ground state.", "The gap in r²SCAN is typically 20 to 30% too narrow, by our tests."], "values": {"filled_shells": {"La 5d": {"electrons_per_atom": 1.4, "centre_eV": -2.93, "lower_mark_eV": -8.2, "upper_mark_eV": -0.9}, "La 4f": {"electrons_per_atom": 0.2, "centre_eV": -1.86, "lower_mark_eV": -4.5, "upper_mark_eV": -0.4}, "Nb 4d": {"electrons_per_atom": 2.7, "centre_eV": -4.13, "lower_mark_eV": -5.1, "upper_mark_eV": -1.7}, "O 2p": {"electrons_per_atom": 4.7, "centre_eV": -3.18, "lower_mark_eV": -4.5, "upper_mark_eV": -1.3}, "S 3p": {"electrons_per_atom": 4.7, "centre_eV": -1.33, "lower_mark_eV": -3.0, "upper_mark_eV": -0.4}}, "shares_within_0.3_eV_of_the_valence_band_top_percent": {"S 3p": 76, "O 2p": 9, "La 5d": 5, "Nb 4d": 3, "La 4f": 3, "the rest": 3}, "shares_within_0.3_eV_of_the_conduction_band_bottom_percent": {"Nb 4d": 60, "O 2p": 13, "La 5d": 12, "La 4f": 7, "S 3p": 3, "the rest": 6}, "shares_of_the_highest_filled_state_percent": {"S 3p": 81, "O 2p": 7, "La 5d": 4, "Nb 4d": 3, "La 4f": 3, "the rest": 3}, "shares_of_the_lowest_empty_state_percent": {"Nb 4d": 63, "O 2p": 13, "La 5d": 8, "La 4f": 6, "S 3p": 2, "the rest": 8}}, "structure": {"cell": {"a": 6.894, "b": 14.616, "c": 7.939}, "sites": [["La", "4a", 0.2201, 0.156, 0], ["La", "4a", 0.2247, 0.9173, 0.2443], ["La", "4a", 0.2319, 0.1664, 0.486], ["Nb", "4a", 0.1724, 0.9258, 0.7578], ["O", "4a", 0.1155, 0.8652, 0.9656], ["O", "4a", 0.126, 0.8883, 0.5311], ["O", "4a", 0.129, 0.0736, 0.2543], ["O", "4a", 0.1414, 0.0565, 0.7387], ["S", "4a", 0.0005, 0.731, 0.2522], ["S", "4a", 0.0351, 0.4903, 0.4595], ["S", "4a", 0.0561, 0.2997, 0.2334]], "relaxed_in": "r²SCAN", "starting_structure": "a guess, made by putting other elements into another crystal's structure, and relaxing or resizing it with learned potentials"}, "ground_state": {"method": "r²SCAN", "program": "our DFT code", "energy_above_hull_meV_per_atom": 0, "magnetic_order": "none"}, "run_times": {"this_property": ["Our DFT code, r²SCAN single point with density of states (44 atoms, 48 k-points, 224-point k-mesh for the density of states): 6.4 min on 16 vCPUs (AMD EPYC)."]}}